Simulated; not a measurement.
{"series": "Diffusion of Al in place of Si, with one Si vacancy, along grain boundaries of WSi2 (C11b)", "what_changes": "the boundary", "about": "These values are gathered from the members' own records, and the series may have further members that aren't given here. A pair of members is compared in the methods that have both. The methods disagree on it if two put it in opposite orders, each by more than any stated margin, and it's otherwise too close to tell if one is within that margin. Signs are counted likewise. A percentage is null where the mean size is within the margin. Agreement between methods doesn't show that they're right.", "quantities": [{"quantity": "migration barrier in the easiest direction, in eV"}, {"quantity": "segregation energy of the lowest state, in eV (negative where it's bound)", "methods_and_checks": [{"for": ["(103)[010] symmetric tilt boundary", "(211) twin boundary", "(114)[1-10] symmetric tilt boundary"], "about": "r²SCAN forms and saddles in the DFT code, from a learned potential's search, with the other methods as single points on those structures, scaled to their own lattices. They're at 0 K, with one defect in a small periodic cell. Each migration barrier counts from the lowest state in its own cell, so a boundary that binds the mover can have a higher one than the crystal and still carry more. A migration barrier leaves out the cost of forming the defect. Antisites weren't sought beside a guest, while one of the host's own defects stands for any small group that was found with that atom less or more. Too few measurements could be compared to pass or fail our migration barriers in conducting compounds. The mean error of r²SCAN was 1.56 eV for 3 loosely measured activation energies of guests in films of TiN (205% of their size, with all of ours too high). Such measurements disagree widely, and a film may have open gaps between its grains. The perfect crystal's energy, from which a segregation energy counts, is corrected to a cell of 432 sites, by a method's own change there, or else by that of r²SCAN (or RPBE, for RPBE+D4). In MoSi2 and WSi2 a defect's energy can converge slowly with the cell's size. So a weak binding's sign may differ at a lower coverage. "}, {"for": ["(112)[1-10] symmetric tilt boundary"], "about": "r²SCAN forms and saddles in the DFT code, from a learned potential's search, with the other methods as single points on those structures, scaled to their own lattices. They're at 0 K, with one defect in a small periodic cell. Each migration barrier counts from the lowest state in its own cell, so a boundary that binds the mover can have a higher one than the crystal and still carry more. A migration barrier leaves out the cost of forming the defect. Antisites weren't sought beside a guest, while one of the host's own defects stands for any small group that was found with that atom less or more. Too few measurements could be compared to pass or fail our migration barriers in conducting compounds. The mean error of r²SCAN was 1.56 eV for 3 loosely measured activation energies of guests in films of TiN (205% of their size, with all of ours too high). Such measurements disagree widely, and a film may have open gaps between its grains. In MoSi2 and WSi2 a defect's energy can converge slowly with the cell's size. So a weak binding's sign may differ at a lower coverage. For Si sites at this twin the two cells' errors mostly cancel, so the perfect crystal's usual cell is kept. "}], "members": [{"member": "(103)[010] symmetric tilt boundary", "r²SCAN": -1.5, "PBEsol": -1.36, "RPBE": -1.25}, {"member": "(211) twin boundary", "RPBE": -0.86}, {"member": "(112)[1-10] symmetric tilt boundary", "r²SCAN": -1.6, "PBEsol": -1.76, "RPBE": -1.49}, {"member": "(114)[1-10] symmetric tilt boundary", "r²SCAN": -2.0, "PBEsol": -2.08, "RPBE": -1.81}]}, {"quantity": "migration barrier in the easiest direction less the perfect crystal's, in eV"}, {"quantity": "activation energy of that mover's dilute flux in the easiest direction less the perfect crystal's, in eV (with the segregation energy counted)"}]}